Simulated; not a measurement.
{"material": "P6₃/mcm Hf₅Al₃N(10-10) on Fd-3m ZnGa₂O₄(110)", "family": "metals on semiconductors and insulators", "design": {"substrate": "ZnGa2O4", "film": "Hf5Al3N", "fit": 1}, "method": "One abrupt interface between two stoichiometric slabs in vacuum, at 0 K, with the film strained to the substrate. Indices are on the axes of each space group's standard setting. Each crystal was relaxed beforehand in r²SCAN+rVV10 in VASP. The learned potential PET-MAD ranked its faces and endings, and with D3 chose the arrangement, and but for magnetic metals and some other magnets set the film's thinning and inner displacements and each slab's far face, which DFT holds as they are. r²SCAN+rVV10 in our DFT code (PAW, 480 eV, dipole correction) relaxed up to 6 Å on each side of the interface, and the same atoms of each slab alone, for up to three pairs of endings. The values are those of the pair with the highest work of separation less the cost of its two cuts, which is the potential's less what the bare slabs gain in DFT. Band edges are those of the unstrained bulk crystals in HSE06, plus any spin–orbit shift from r²SCAN in VASP, lined up by the atoms' potentials in each slab's middle, and followed to the interface along any field there.", "check_against_measurements": {"summary": "The barriers were compared with published measurements on 249 pairs, whatever face was measured and with a pair's two barriers related by its measured gap, and were 0.45 eV off for electrons and 0.53 for holes (root mean square), with the largest misses on wide gaps. Their differences between two substrates under one metal beat predicting none, though for electrons only narrowly without the gaps of over 5 eV, but those between two metals on one substrate didn't: they were 0.44 eV off against 0.38, though 70% of those measured at 0.2 eV or more had the right sign. The works were compared with those of 62 pairs, mostly from liquid drops on ceramics or glass and then raised by 28% (the median by which the solid metals' calculated surface energies exceed their liquids' measured surface tensions), and were 0.76 J/m² too high on average, most of all on nitrides, SiC and diamond, and their differences were worse than predicting none (1.04 against 0.54 J/m²). The dipole is unchecked. Where two metals' barriers were calculated to differ by 0.65 eV or more, the measured difference was typically a third of that, so a ranking of metals is the calculation's, and may not hold in real contacts. The 25 electron barriers that were calculated at 0.6 eV or less, with 1.5 eV or more for holes, were 0.5 eV too low on average. About a fifth of the library was added after this comparison: most of its magnets, ordered alloys and semimetals, every crystal of over 24 atoms, and those with Pr, Nd or a noble gas. Eleven electron barriers with those metals, seven of them Cr's, were then 0.77 eV off, or 0.43 without Cr on BN, which was 2.2 eV too low. Three more were stopped unfinished.", "properties": {"electron barrier": {"bar": "missed, with an error in a change of substrate of 0.63 eV, against a bar of 0.40 and 1.31 for predicting no change", "least_change_taken_as_resolved": "0.65 eV"}, "hole barrier": {"bar": "missed, with an error in a change of substrate of 0.80 eV, against a bar of 0.40 and 1.71 for predicting no change", "least_change_taken_as_resolved": "0.8 eV"}}, "failed": {"a barrier's change between two metals on one substrate": "an error of 0.44 eV, against a bar of 0.40 and 0.38 for predicting no change", "work of separation": "an error in a change of 1.04 J/m², against a bar of 0.45 and 0.54 for predicting no change"}}, "known_limit": "Against measurements of liquid metals on crystals with a gap, this method's works of separation did worse than predicting no change. They are those of ideal, clean faces, and can be many times the measured ones, above all on diamond, SiC and nitrides. Our DFT code often warns that a k-mesh, which is shifted off Γ, lacks the crystal's symmetry. For 107 bulk crystals with that warning, the HSE06 gaps were within 0.1 eV of VASP's. Its effect on the slabs is untested.", "warnings": ["Nothing tests how far the two crystals would react in time, or whether this interface could be grown. Other faces, endings or oxygen contents can give very different values."], "caution": "Some of these results are doubtful; see the notes after them.", "substrate": {"formula": "ZnGa2O4", "space_group": "Fd-3m", "lattice_lengths_A": [8.322, 8.322, 8.322], "face": "(110)", "cells_in_the_ending": 1, "outer_planes_before_relaxing": "GaO₂, Zn₂Ga₂O₄ at 1.6 Å, Ga₂O₄ at 3.1 Å (the cut goes through a plane of Ga₂O₄, and leaves it partly filled, with GaO₂)", "on_the_relaxed_bare_face": "each element's outermost atom lies at a depth of 0.0 Å for O, 0.4 Å for Ga and 1.4 Å for Zn", "hse06_gap_eV": 4.42, "r2scan_rvv10_gap_without_spin_orbit_coupling_eV": 3.2, "spin_orbit_coupling_included": true, "bare_ionisation_energy_eV": 8.62, "bare_electron_affinity_eV": 4.2}, "film": {"formula": "Hf5Al3N", "space_group": "P6_3/mcm", "lattice_lengths_A": [8.031, 8.031, 5.629], "face": "(10-10)", "cells_in_the_ending": 1, "outer_planes_before_relaxing": "Al₂, Hf₂ at 0.5 Å, Hf₂ at 1.2 Å, Hf₂Al₂N₂ at 2.8 Å", "on_the_relaxed_bare_face": "each element's outermost atom lies at a depth of 0.0 Å for Al, 0.6 Å for Hf and 2.8 Å for N", "note": "The lattice lengths are the unstrained crystal's, and the bare levels the strained film's.", "bare_work_function_eV": 4.74}, "fit": "1 cell of Hf₅Al₃N(10-10) on 1 of ZnGa₂O₄(110), with [0001] along [1-10], in 49.0 Å² and 134 atoms; the film is strained by +4.5% and +3.6% in the plane and −2.3% along its normal", "values": {"electron_barrier_eV": 0.09, "hole_barrier_eV": 4.33, "work_of_separation_J_per_m2": 2.87, "shortest_distance_across_A": 2.03, "interface_dipole_eV": 0.45}, "standard_errors": {"electron_barrier_eV": 0.2, "hole_barrier_eV": 0.2, "interface_dipole_eV": 0.2}, "definitions": {"electron_barrier_eV": "The substrate's conduction edge less the Fermi level.", "hole_barrier_eV": "The Fermi level less the substrate's valence edge.", "work_of_separation_J_per_m2": "The energy to part the interface into two relaxed slabs, with the film still strained.", "shortest_distance_across_A": "The shortest distance between an atom of the substrate and one of the film.", "interface_dipole_eV": "How far joining raises the film's levels against the substrate's, from where a common vacuum level puts them.", "standard_errors": "Rough allowances for tied endings, a field in a slab, charge in r²SCAN's bands or a semimetal's gap on the k-mesh. They aren't statistical, and leave out the method's own error."}, "search": ["the learned potential PET-MAD, with D3's dispersion, relaxed 32 placings, and has a work of separation of 3.23 J/m² for this one", "ZnGa₂O₄ ends, before relaxing and in one cell of its face, in GaO₂, Zn₂Ga₂O₄ at 1.6 Å, Ga₂O₄ at 3.1 Å (the cut goes through a plane of Ga₂O₄, and leaves it partly filled, with GaO₂)", "Hf₅Al₃N ends, before relaxing and in one cell of its face, in Al₂, Hf₂ at 0.5 Å, Hf₂ at 1.2 Å, Hf₂Al₂N₂ at 2.8 Å"], "other_endings": [], "bonding": "shortest distance across 2.03 Å (Al–O, the film's atom first); contacts within 1.17 times their covalent radii and 0.7 Å of both atoms' shortest: Al–O 2.0 per nm² at 2.03 Å, Hf–O 14.3 per nm² at 2.17–2.73 Å, Al–Zn 2.0 per nm² at 2.42 Å, Al–Ga 4.1 per nm² at 2.56–2.66 Å, Hf–Ga 2.0 per nm² at 2.61 Å", "structure": {"cell_A": [[5.885, 0.0, 0.0], [0.0, 8.322, 0.0], [0.0, 0.0, 48.0]], "symbols": "O Ga O Zn Zn Ga Ga O O O O O O Ga Ga O O Zn Zn Ga Ga O O O O O O Ga Ga O O Zn Zn Ga Ga O O O O O O Ga Ga O O Zn Zn Ga Ga O O O O O O Ga Ga O O Zn Zn Ga Ga O O O O O O Ga Ga O O Zn Zn Ga Ga O O O O O O Ga Ga O O Zn Zn Ga Ga O O O O O Ga O Al Al Hf Hf Hf Hf Hf Hf Al Al N N Hf Hf Hf Hf Al Al Al Al Hf Hf Hf Hf Hf Hf Al Al N N Hf Hf Hf Hf Al Al", "substrate_atoms": 98, "positions_from_the_learned_potential_A": [[2.95, 4.87, 6.98], [2.95, 3.18, 7.4], [2.94, 1.29, 7.36], [2.94, 6.18, 8.37], [5.88, 3.94, 8.98], [1.6, 0.92, 8.76], [4.28, 0.91, 8.76], [4.34, 2.92, 8.73], [4.46, 7.41, 8.68], [1.55, 2.93, 8.73], [1.43, 7.41, 8.68], [2.94, 1.16, 10.13], [0.0, 0.96, 9.87], [0.0, 7.22, 9.94], [2.94, 3.12, 10.21], [2.94, 5.07, 10.24], [0.0, 5.3, 10.25], [5.88, 2.03, 11.58], [2.94, 8.23, 11.65], [4.4, 5.24, 11.59], [1.49, 5.24, 11.59], [1.31, 7.18, 11.58], [1.58, 3.22, 11.61], [4.57, 7.18, 11.58], [4.31, 3.22, 11.61], [0.0, 5.3, 12.92], [2.94, 5.11, 12.92], [2.94, 3.12, 13.06], [0.0, 7.28, 13.06], [0.0, 0.95, 13.19], [2.94, 1.14, 13.19], [2.94, 6.24, 14.53], [0.0, 4.16, 14.53], [1.47, 1.04, 14.53], [4.41, 1.04, 14.53], [4.28, 3.03, 14.53], [4.55, 7.38, 14.53], [1.61, 3.03, 14.53], [1.34, 7.38, 14.53], [2.94, 1.14, 15.87], [0.0, 0.95, 15.87], [0.0, 7.28, 16.0], [2.94, 3.12, 16.0], [2.94, 5.11, 16.13], [0.0, 5.3, 16.13], [0.0, 2.08, 17.47], [2.94, 0.0, 17.47], [4.41, 5.2, 17.47], [1.47, 5.2, 17.47], [1.34, 7.19, 17.47], [1.61, 3.22, 17.47], [4.55, 7.19, 17.47], [4.28, 3.22, 17.47], [0.0, 5.3, 18.81], [2.94, 5.11, 18.81], [2.94, 3.12, 18.94], [0.0, 7.28, 18.94], [0.0, 0.95, 19.08], [2.94, 1.14, 19.08], [2.94, 6.24, 20.41], [0.0, 4.16, 20.41], [1.47, 1.04, 20.41], [4.41, 1.04, 20.41], [4.28, 3.03, 20.41], [4.55, 7.38, 20.41], [1.61, 3.03, 20.41], [1.34, 7.38, 20.41], [2.94, 1.14, 21.75], [0.0, 0.95, 21.75], [0.0, 7.28, 21.89], [2.94, 3.12, 21.89], [2.94, 5.11, 22.02], [0.0, 5.3, 22.02], [0.01, 2.05, 23.34], [2.93, 8.28, 23.28], [4.43, 5.21, 23.32], [1.46, 5.21, 23.32], [1.32, 7.19, 23.44], [1.58, 3.21, 23.32], [4.57, 7.2, 23.44], [4.29, 3.19, 23.33], [5.87, 5.29, 24.71], [2.95, 5.09, 24.63], [2.93, 3.08, 24.69], [5.87, 7.22, 24.96], [0.06, 0.93, 25.11], [2.93, 1.07, 24.99], [2.91, 6.34, 26.02], [0.02, 4.26, 26.38], [1.54, 1.08, 26.37], [4.42, 1.06, 26.22], [4.29, 3.0, 26.12], [4.44, 7.44, 26.45], [1.64, 3.14, 26.12], [1.27, 7.32, 26.46], [4.6, 1.05, 28.16], [3.02, 3.52, 27.45], [2.85, 5.7, 28.07], [2.65, 5.58, 41.02], [5.6, 0.66, 41.02], [4.13, 3.13, 40.38], [1.19, 3.11, 40.36], [5.6, 6.39, 39.68], [2.66, 8.16, 39.68], [2.66, 5.38, 38.21], [5.61, 0.86, 38.22], [2.67, 2.21, 38.16], [5.6, 4.02, 38.16], [4.13, 7.28, 38.17], [1.19, 7.28, 38.17], [2.67, 8.15, 36.62], [5.61, 6.41, 36.63], [4.13, 3.12, 35.92], [1.19, 3.12, 35.94], [5.61, 0.67, 35.42], [2.66, 5.57, 35.41], [2.66, 1.41, 34.16], [5.61, 4.83, 34.16], [4.13, 7.28, 33.65], [1.19, 7.28, 33.64], [5.6, 2.19, 32.93], [2.69, 4.04, 32.95], [2.55, 1.23, 31.43], [5.64, 4.97, 31.39], [2.66, 6.53, 31.29], [5.67, 8.02, 31.23], [4.11, 3.08, 31.43], [1.16, 3.1, 31.44], [2.62, 4.07, 29.96], [5.37, 2.15, 29.84], [4.22, 7.29, 28.74], [1.31, 7.05, 28.61], [5.61, 4.73, 28.73], [2.56, 1.32, 28.73]], "relaxed_positions_A": [[2.95, 4.87, 6.98], [2.95, 3.18, 7.4], [2.94, 1.29, 7.36], [2.94, 6.18, 8.37], [5.88, 3.94, 8.98], [1.6, 0.92, 8.76], [4.28, 0.91, 8.76], [4.34, 2.92, 8.73], [4.46, 7.41, 8.68], [1.55, 2.93, 8.73], [1.43, 7.41, 8.68], [2.94, 1.16, 10.13], [0.0, 0.96, 9.87], [0.0, 7.22, 9.94], [2.94, 3.12, 10.21], [2.94, 5.07, 10.24], [0.0, 5.3, 10.25], [5.88, 2.03, 11.58], [2.94, 8.23, 11.65], [4.4, 5.24, 11.59], [1.49, 5.24, 11.59], [1.31, 7.18, 11.58], [1.58, 3.22, 11.61], [4.57, 7.18, 11.58], [4.31, 3.22, 11.61], [0.0, 5.3, 12.92], [2.94, 5.11, 12.92], [2.94, 3.12, 13.06], [0.0, 7.28, 13.06], [0.0, 0.95, 13.19], [2.94, 1.14, 13.19], [2.94, 6.24, 14.53], [0.0, 4.16, 14.53], [1.47, 1.04, 14.53], [4.41, 1.04, 14.53], [4.28, 3.03, 14.53], [4.55, 7.38, 14.53], [1.61, 3.03, 14.53], [1.34, 7.38, 14.53], [2.94, 1.14, 15.87], [0.0, 0.95, 15.87], [0.0, 7.28, 16.0], [2.94, 3.12, 16.0], [2.94, 5.11, 16.13], [0.0, 5.3, 16.13], [0.0, 2.08, 17.47], [2.94, 0.0, 17.47], [4.41, 5.2, 17.47], [1.47, 5.2, 17.47], [1.34, 7.19, 17.47], [1.61, 3.22, 17.47], [4.55, 7.19, 17.47], [4.28, 3.22, 17.47], [0.0, 5.3, 18.81], [2.94, 5.11, 18.81], [2.94, 3.12, 18.94], [0.0, 7.28, 18.94], [0.0, 0.95, 19.08], [2.94, 1.14, 19.08], [2.94, 6.24, 20.41], [0.0, 4.16, 20.41], [1.47, 1.04, 20.41], [4.41, 1.04, 20.41], [4.28, 3.03, 20.41], [4.55, 7.38, 20.41], [1.61, 3.03, 20.41], [1.34, 7.38, 20.41], [2.94, 1.14, 21.75], [0.0, 0.95, 21.75], [0.0, 7.28, 21.89], [2.94, 3.12, 21.89], [2.94, 5.11, 22.02], [0.0, 5.3, 22.02], [0.0, 2.05, 23.39], [2.93, 8.29, 23.33], [4.43, 5.21, 23.33], [1.46, 5.21, 23.34], [1.31, 7.19, 23.4], [1.59, 3.21, 23.3], [4.57, 7.21, 23.4], [4.29, 3.19, 23.32], [5.87, 5.3, 24.69], [2.95, 5.11, 24.6], [2.92, 3.09, 24.73], [5.86, 7.23, 24.99], [0.06, 0.94, 25.11], [2.93, 1.1, 24.97], [2.86, 6.35, 26.02], [0.01, 4.29, 26.39], [1.55, 1.02, 26.41], [4.41, 1.09, 26.23], [4.28, 3.03, 26.14], [4.42, 7.44, 26.4], [1.64, 3.22, 26.13], [1.25, 7.32, 26.45], [4.5, 0.98, 28.16], [2.97, 3.57, 27.5], [2.86, 5.57, 27.9], [2.7, 5.45, 41.08], [5.64, 0.53, 41.08], [4.18, 3.0, 40.43], [1.24, 2.98, 40.42], [5.64, 6.27, 39.73], [2.71, 8.03, 39.73], [2.71, 5.25, 38.27], [5.66, 0.73, 38.27], [2.72, 2.09, 38.21], [5.64, 3.89, 38.21], [4.18, 7.15, 38.23], [1.24, 7.15, 38.23], [2.72, 8.02, 36.68], [5.65, 6.29, 36.68], [4.18, 2.99, 35.98], [1.24, 2.99, 35.99], [5.66, 0.54, 35.47], [2.7, 5.44, 35.47], [2.7, 1.29, 34.21], [5.65, 4.7, 34.22], [4.18, 7.16, 33.71], [1.24, 7.15, 33.69], [5.62, 2.05, 32.97], [2.75, 3.93, 33.02], [2.55, 1.11, 31.45], [5.66, 4.83, 31.44], [2.76, 6.42, 31.33], [5.65, 7.88, 31.27], [4.16, 2.98, 31.49], [1.19, 2.99, 31.48], [2.58, 3.91, 30.06], [5.32, 2.0, 29.9], [4.26, 7.17, 28.64], [1.36, 6.88, 28.76], [5.67, 4.58, 28.78], [2.57, 1.24, 28.74]], "largest_force_eV_per_A": 0.056}, "notes_on_the_results": {"warnings": ["ZnGa₂O₄'s bare levels, and so the dipole, are those of its partly filled plane, and may be far from a real surface's. So may the line-up, where the crystals hardly bond.", "The Fermi level has reached r²SCAN's own conduction band, whose carriers hold it back, so the barriers are less sure. The edges are read just behind the relaxed atoms.", "The joined cell has rearranged, moving an atom of O in ZnGa₂O₄ by 1.7 Å, and another search could end elsewhere.", "The crystals have begun to react or mix, and the values include that. These atoms have lost at least half of their shortest bonds to their own crystal, and are bonded to the other: 1 O of ZnGa₂O₄ (from Ga to Al)."]}, "run_times": ["structure search with the learned potential PET-MAD and D3 (134 atoms): 338 s on 16 vCPUs (Intel Xeon).", "r²SCAN+rVV10 potentials and edges of a bulk crystal in our DFT code (14 atoms): 4 s on 16 vCPUs (AMD EPYC).", "HSE06 band edges of a bulk crystal in our DFT code (14 atoms): 18 s on 16 vCPUs (Intel Xeon).", "r²SCAN+rVV10 relaxation of a slab in our DFT code, 3 runs (36 to 134 atoms): 78 to 554 s each on 16 vCPUs (AMD EPYC, Intel Xeon).", "r²SCAN+rVV10 single point of a slab in our DFT code, 3 runs (36 to 134 atoms): 105 to 769 s each on 16 vCPUs (Intel Xeon)."]}